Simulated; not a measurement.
{"property": "nucleation of a metal on a surface: a small cluster, flat against heaped", "metal": "Mg", "atoms": 4, "substrate": "bare TiN(111), ending in Ti", "series": ["Mg clusters on bare TiN(111), ending in Ti, by the number of atoms", "Clusters of 4 atoms on bare TiN(111), ending in Ti, by the metal", "Clusters of 4 Mg atoms, by the substrate"], "slab": "The slab was cut from the bulk crystal, with 7 atomic layers, of which 4 are Ti. The lowest 3 are held at the bulk's places. A held layer of O covers its back. Its cell has 96 atoms. This slab's lowest state is magnetic in r²SCAN+rVV10, and more weakly so in RPBE, which wasn't checked against a measurement.", "method": "Plane-wave PAW DFT, with a dipole correction, a 3×3 k-mesh and 0.15 eV of Gaussian smearing, from which the energies are extrapolated to none. PBEsol (cutoff 510 eV) chose the structures. r²SCAN+rVV10 (570 eV) and RPBE (510 eV) relaxed those again wherever they give a value, with no wider search. All are on r²SCAN+rVV10's lattice. In the DFT code each final energy had a search for lower electronic states with collinear spins, which doesn't try every magnetic order. There is no spin–orbit, zero-point or thermal term, and no vibrations were calculated. The free atom is in each method's lowest state, which needn't be the real atom's.", "search": "The learned potentials PET-MAD-S v1.6.0 and PET-OMat-S v1.0.0 (with D3) and a third one relaxed 490 random, grown and altered starts, and any that split or came within 4.3 Å of its periodic image was dropped. PBEsol at 450 eV on a 2×2 k-mesh shifted off Γ began to relax 16 of their low structures, and went on with 8, of which 3 had the full settings. A potential also chose some of the relaxations' steps, but every structure here ends on DFT's own forces (at most 0.06 eV/Å, or 0.08 in the other relaxed methods).", "definitions": "A cluster is heaped if an atom sits on top of others, or stands over 1.2 Å above one and clearly further from the slab, so an upright one counts. Any other is called flat, and can be tilted, puckered or even three-dimensional. Either may be a saddle. One under which a bond of the slab has parted counts apart, as reacted. Reactions, alloying and defects weren't searched for. But for their difference, the energies are of the lower of flat and heaped, and a positive binding is a gain.", "known_errors": "This method missed our own marks against measurements. In r²SCAN+rVV10, dimers' binding on metals had a median error of 47% (0.09 eV; always guessing the measured median gives 34%), too strong in 6 of 14, with the right sign in 10 of 11 changes over 0.1 eV. Lone atoms' binding, nearly all on metals, had a median error of 26% (0.53 eV; always guessing the measured median gives 15%), too strong in 21 of 26, with the right sign in 48 of 62 changes over 0.1 eV. Whether the flat cluster of six is the lower gave the observed wetting in 50 of 59 pairs, and wrongly said 'wets' in 9 and 'does not wet' in 0, while guessing that metals alone are wetted gets 50. No nitride, silica or passivated face was among these. A search of twice the effort from another seed, on 25 random pairs of this sort, ended over 0.1 eV lower for 8 of 129 structures and as much higher for 1 (by at most 1.2 eV, or 11% of that one's binding against free atoms). It found 6 forms that the first hadn't, and missed 3. With a denser mesh (and a metal one layer thicker) or a wider sheet, the binding per atom of 12 clusters of four against free atoms moved by at most 0.09 eV (2%). Heaped less flat moved by at most 0.11 eV (10% of its mean size), but for one case whose new search missed the lowest heap, by 2.0 eV.", "doubts": ["Some of these results are doubtful; see the notes after them."], "energies_eV": {"heaped less flat, for the whole cluster (positive if flat is lower)": {"PBEsol": 1.46, "r²SCAN+rVV10": 1.41, "RPBE": 1.19}, "binding per atom, against lone adatoms": {"PBEsol": 0.09, "r²SCAN+rVV10": 0.09, "RPBE": 0.09}, "binding of the last atom, against a lone adatom": {"PBEsol": 0.17, "r²SCAN+rVV10": 0.18, "RPBE": 0.19}, "energy per atom over the bulk metal": {"PBEsol": -0.49, "r²SCAN+rVV10": -0.46, "RPBE": -0.4}, "binding per atom, against free atoms": {"PBEsol": 2.21, "r²SCAN+rVV10": 2.27, "RPBE": 1.73}, "binding against two clusters, of 2 and 2 atoms": {"PBEsol": 0.3, "r²SCAN+rVV10": 0.31, "RPBE": 0.3}}, "agreement_on_the_sign": {"heaped less flat, for the whole cluster (positive if flat is lower)": "all 3 methods agree", "binding per atom, against lone adatoms": "all 3 methods agree"}, "structures_in_PBEsol": {"surface_cell_ang": [[10.35, 0.0], [-5.17, 8.96]], "flat": {"shape": "planar", "raised_atoms": 0, "distances_between_neighbours_ang": [3.16, 3.16, 3.21, 3.23, 3.23], "each_atom's_nearest_in_the_slab_ang": ["Ti 2.91, Ti 2.94, Ti 2.99", "Ti 2.83, Ti 2.98, Ti 2.98", "Ti 2.89, Ti 2.89, Ti 2.94", "Ti 2.90, Ti 2.94, Ti 2.99"], "heights_over_the_clean_slab's_highest_atom_but_H_ang": [2.39, 2.34, 2.34, 2.39], "largest_move_of_a_slab_atom_but_H_ang": 0.05, "atoms'_Hirshfeld_moments_muB": [0.0, 0.0, 0.0, 0.0], "moment_of_the_cell_muB": 1.5, "work_function_eV": 3.48, "binding_within_the_cluster_lifted_off_and_frozen_eV": 1.0, "binding_of_that_frozen_cluster_to_the_slab_eV": 7.85, "distance_to_its_periodic_image_ang": 4.8, "atoms_from_its_middle_ang": ["Mg 1.40 -0.78 0.03", "Mg 1.37 2.38 -0.02", "Mg -1.39 -2.41 -0.03", "Mg -1.38 0.82 0.03"], "nearest_slab_atoms_ang": ["Ti 2.14 3.70 -2.40", "Ti -3.05 -2.29 -2.39", "Ti -0.46 -3.78 -2.39", "Ti -0.45 2.17 -2.37", "Ti 2.11 0.70 -2.37", "Ti 2.10 -2.30 -2.39", "Ti -0.47 -0.81 -2.31", "Ti -3.05 0.67 -2.39"]}, "heaped": {"shape": "three-dimensional", "raised_atoms": 1, "distances_between_neighbours_ang": [3.01, 3.02, 3.04, 3.36, 3.37, 3.5], "each_atom's_nearest_in_the_slab_ang": ["Ti 2.82, Ti 2.96, Ti 3.03", "Ti 2.84, Ti 2.98, Ti 2.98", "Ti 2.82, Ti 2.97, Ti 3.02", "Ti 4.92"], "heights_over_the_clean_slab's_highest_atom_but_H_ang": [2.34, 2.34, 2.34, 4.63], "largest_move_of_a_slab_atom_but_H_ang": 0.06, "bader_charge_e": 1.55, "atoms'_Hirshfeld_moments_muB": [0.0, 0.0, 0.0, 0.1], "moment_of_the_cell_muB": 3.1, "work_function_eV": 3.27, "binding_within_the_cluster_lifted_off_and_frozen_eV": 1.66, "binding_of_that_frozen_cluster_to_the_slab_eV": 5.73, "distance_to_its_periodic_image_ang": 7.5, "atoms_from_its_middle_ang": ["Mg -1.98 0.06 -0.57", "Mg 0.97 1.68 -0.57", "Mg 1.04 -1.69 -0.57", "Mg -0.03 -0.05 1.72"], "nearest_slab_atoms_ang": ["Ti -3.46 -0.01 -2.97", "Ti 1.73 -3.01 -2.97", "Ti 1.73 2.99 -2.97", "Ti -0.86 1.49 -2.92", "Ti 1.73 -0.01 -2.92", "Ti -0.86 -1.50 -2.91"]}}, "lone_adatom": {"binding_against_the_free_atom_eV": {"PBEsol": 2.13, "r²SCAN+rVV10": 2.19, "RPBE": 1.64}, "in_PBEsol": {"each_atom's_nearest_in_the_slab_ang": ["Ti 2.86, Ti 2.86, Ti 2.87"], "heights_over_the_clean_slab's_highest_atom_but_H_ang": [2.25], "largest_move_of_a_slab_atom_but_H_ang": 0.03, "atoms'_Hirshfeld_moments_muB": [0.0], "moment_of_the_cell_muB": 5.4, "work_function_eV": 3.85}}, "free_atom's_unpaired_electrons": {"PBEsol": 0.0, "r²SCAN+rVV10": 0.0, "RPBE": 0.0}, "bulk_metal_cohesive_energy_eV": {"PBEsol": 1.72, "r²SCAN+rVV10": 1.82, "RPBE": 1.33}, "clean_slab_in_PBEsol": {"work_function_eV": 4.6}, "other_runs": "Those of the lone adatom, the clean slab and the other references are in this pair's record of two atoms, and each smaller cluster's in its own.", "notes_on_the_results": {"doubts": ["The program questioned the state or energy of the lone adatom in PBEsol (unconfirmed_state) and the lone adatom in RPBE (unconfirmed_state).", "The clean slab is magnetic in PBEsol, r²SCAN+rVV10 and RPBE, which may be an artefact, and the energies there include whatever of that magnetism the metal quenches."]}, "run_times": ["relaxations with a learned potential, and not DFT, 5 runs (100 atoms): 1 to 17 s each on one shared H100.", "search for a cluster's structures on the learned potential PET-MAD-S v1.6.0 (100 atoms): 377 s on 8 vCPUs (AMD EPYC).", "search for a cluster's structures on the learned potential PET-OMat-S v1.0.0 (100 atoms): 630 s on 8 vCPUs (Intel Xeon).", "PBEsol points of a first look at a cluster, in the DFT code, 3 runs (100 atoms): 89 to 111 s each on 16 vCPUs (AMD EPYC).", "PBEsol points of a first look at a cluster (first steps chosen on PET-MAD-S v1.6.0, corrected to them), in the DFT code, 6 runs (100 atoms): 94 to 181 s each on 16 vCPUs (AMD EPYC).", "PBEsol points of a first look at a cluster (first steps chosen on PET-OMat-S v1.0.0, corrected to them), in the DFT code, 7 runs (100 atoms): 91 to 154 s each on 16 vCPUs (AMD EPYC).", "PBEsol points that relax a cluster (first steps chosen on PET-OMat-S v1.0.0, corrected to them), in the DFT code, 3 runs (100 atoms): 94 to 735 s each on 16 vCPUs (AMD EPYC).", "PBEsol points that relax a cluster, in the DFT code, 2 runs (100 atoms): 49 to 51 s each on 16 vCPUs (AMD EPYC).", "PBEsol points that relax a cluster (first steps chosen on PET-MAD-S v1.6.0, corrected to them), in the DFT code, 2 runs (100 atoms): 53 to 96 s each on 16 vCPUs (AMD EPYC).", "PBEsol points that relax a cluster, with the search for lower states (first steps chosen on PET-OMat-S v1.0.0, corrected to them), in the DFT code, 2 runs (100 atoms): 458 to 479 s each on 32 vCPUs (AMD EPYC).", "PBEsol points that relax a cluster, with the search for lower states (first steps chosen on PET-MAD-S v1.6.0, corrected to them), in the DFT code (100 atoms): 632 s on 32 vCPUs (AMD EPYC).", "r²SCAN+rVV10 points that relax a cluster, with the search for lower states (first steps chosen on PET-OMat-S v1.0.0, corrected to them), in the DFT code, 2 runs (100 atoms): 632 to 2,468 s each on 32 vCPUs (AMD EPYC 9755, Intel Xeon).", "RPBE points that relax a cluster, with the search for lower states (first steps chosen on PET-OMat-S v1.0.0, corrected to them), in the DFT code, 2 runs (100 atoms): 419 to 1,022 s each on 32 vCPUs (AMD EPYC, AMD EPYC 9755).", "PBEsol single points of a cluster lifted off its slab, with the search for lower states, in the DFT code, 2 runs (4 atoms): 20 to 26 s each on 8 vCPUs (AMD EPYC)."]}